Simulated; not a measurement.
{"series": "Adsorption of SiHMe3 on wurtzite ZnO(10-10)", "what_changes": "how the surface is ended", "about": "These values are gathered from the members' own records, and the series may have further members that aren't given here. A pair of members is compared in the methods that have both. The methods disagree on it if two put it in opposite orders, each by more than any stated margin, and it's otherwise too close to tell if one is within that margin. Signs are counted likewise. A percentage is null where the mean size is within the margin. Agreement between methods doesn't show that they're right.", "quantities": [{"quantity": "adsorption energy, in eV", "methods_and_checks": ["Plane-wave PAW DFT, with one adsorbate in a periodic slab's cell. A learned potential proposed the poses, r²SCAN+rVV10 relaxed the best, and the other functionals took its lowest structure, which they relaxed again on metals and left as it was elsewhere, so another form may be lower in them. Each value is for the lowest structure found in which the adsorbate stays whole, counted from the clean slab and the free adsorbate, and is negative for binding. A member that reacted in every start, or in effect in its lowest structure, is missing. Reactions weren't searched for and no barrier was calculated, so a member with no remark on a lower product may be only metastable too. Members can also differ in their cell, as each one's coverage shows, and unlike surfaces in their slab's thickness and in how fully they're ended."], "members": [{"member": "bare wurtzite ZnO(10-10)", "note": "0.7 per nm²; H bonded to the surface's Zn at 1.79 Å; the search also met a lower product of a reaction, at -1.79 eV in r²SCAN+rVV10; its class is unchecked against measurements", "r²SCAN+rVV10": -0.95, "rev-vdW-DF2": -0.78, "RPBE-D3": -0.91, "HSE06-D3": -0.98, "ωB97M-V": -0.88}, {"member": "fluorinated wurtzite ZnO(10-10), with 11.9 F per nm²", "note": "0.7 per nm²; H partly bonded to the surface's Zn at 1.88 Å; counted from a metastable form of the clean slab; its class is unchecked against measurements", "r²SCAN+rVV10": -0.72, "rev-vdW-DF2": -0.52, "RPBE-D3": -0.56, "HSE06-D3": -0.68, "ωB97M-V": -0.64}, {"member": "hydroxylated wurtzite ZnO(10-10), with 3.0 terminal OH, 3.0 bridging OH and 3.0 H₂O per nm²", "note": "0.7 per nm²; no bond to the surface; its class is unchecked against measurements", "r²SCAN+rVV10": -0.52, "rev-vdW-DF2": -0.41, "RPBE-D3": -0.53, "HSE06-D3": -0.54, "ωB97M-V": -0.53}], "agreement": {"margin": 0.05, "all methods": {"on_each_member's_sign": {"agree": 3, "disagree": 0}, "on_each_pair's_order": {"agree": 2, "disagree": 0, "too_close_to_tell": 1}}, "rev-vdW-DF2 against r²SCAN+rVV10": {"on_each_member's_sign": {"agree": 3, "disagree": 0}, "on_each_pair's_order": {"agree": 3, "disagree": 0}, "mean_difference": 0.16, "mean_absolute_difference_as_percent_of_the_mean_size": 21.9, "mean_absolute_difference_in_changes_between_members_as_percent_of_their_mean_size": 20.9}, "RPBE-D3 against r²SCAN+rVV10": {"on_each_member's_sign": {"agree": 3, "disagree": 0}, "on_each_pair's_order": {"agree": 2, "disagree": 0, "too_close_to_tell": 1}, "mean_difference": 0.0633, "mean_absolute_difference_as_percent_of_the_mean_size": 9.6, "mean_absolute_difference_in_changes_between_members_as_percent_of_their_mean_size": 39.5}, "HSE06-D3 against r²SCAN+rVV10": {"on_each_member's_sign": {"agree": 3, "disagree": 0}, "on_each_pair's_order": {"agree": 3, "disagree": 0}, "mean_difference": -0.00333, "mean_absolute_difference_as_percent_of_the_mean_size": 4.1, "mean_absolute_difference_in_changes_between_members_as_percent_of_their_mean_size": 16.3}, "ωB97M-V against r²SCAN+rVV10": {"on_each_member's_sign": {"agree": 3, "disagree": 0}, "on_each_pair's_order": {"agree": 3, "disagree": 0}, "mean_difference": 0.0467, "mean_absolute_difference_as_percent_of_the_mean_size": 7.3, "mean_absolute_difference_in_changes_between_members_as_percent_of_their_mean_size": 20.9}}}]}